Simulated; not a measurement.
{"subject": "Diffusion of S in place of Al, with one Al vacancy, along the coincidence interface of Al3Sc(111) with two sheets of graphene", "series": ["Vacancies, alone or with a guest, diffusing along the coincidence interface of Al3Sc(111) with two sheets of graphene, in which the moving element changes", "Diffusion of S in place of Al, with one Al vacancy, along interfaces of Al3Sc (L12), in which the liner or cap changes"], "method": "Plane-wave PAW r²SCAN+rVV10, at a cutoff of 390 eV, with no spin–orbit coupling, zero-point energy, tunnelling or entropy. The periodic cell has 136 sites and one defect, 10.0 Å from its images. Its size is fixed, as are the atoms at its second interface, 15.6 Å away through the Al3Sc and 7.0 Å on the other side. The sheets were kept from sliding as a whole. The perfect crystal's cell has 108 sites, and meshes that are about as dense. A learned potential proposed the defect's forms and the hops between them, some of several atoms at once, from 4.5 Å into the Al3Sc, where heights are negative, to 1.0 Å beyond the interface. The guest wasn't tried on the sites of the C or inside that, where it may lie lower. An optimiser of ours then relaxed on r²SCAN+rVV10's forces the forms that might be lowest, and the forms and saddles of the lowest routes, aiming at 0.03 eV/Å, on 4 k-points and with a Gaussian smearing of 0.25 eV. Those runs had no spin. It passed by those of the host's hops that the potential, corrected by the case's DFT results, put about 0.3 eV or more under their route's top. Hops in which atoms pass from site to site in a ring round the cell, or that take an antisite about half its width from the rest of the defect, were left out. Each relaxed hop was traced from end to end, in steps that move no atom by more than about 1 Å, so a short one may have no points but its ends and its top. No frequencies were calculated. Each energy is a single point on 28 k-points, with a search for lower electronic states, extrapolated from a smearing of 0.15 eV. There the program solves a few k-points and interpolates to the rest, and the search's trials take a coarser mesh. The other methods are such single points on r²SCAN+rVV10's deciding structures, on 28 k-points, scaled to their own volume of Al3Sc: rev-vdW-DF2 (390 eV, lengths × 1.0035) and RPBE+D4 (390 eV, lengths × 0.9961). Lengths, charges and moments are r²SCAN+rVV10's. A route is a chain of hops that carries S on without end, at least partly along the named direction, and its migration barrier is its highest point over that defect's lowest form. A guest and its vacancy or extra atom travel together, within about half the cell's width, so routes on which they part are left out. Of the host's atoms only Al was sent from site to site, so forms and routes with antisites weren't sought, though any that turned up count. They could raise or lower the barrier. Each migration barrier counts from the lowest state in its own cell, so where the interface binds the mover it can have a higher one than the crystal and still carry more.", "known_errors": "In random cases without a gap, a second search, twice as hard and on another potential, changed the easiest direction's value by 0.03 eV on average (2% of the mean value), and by over 0.1 eV in 4 of 32, and the other direction's by 0.02 eV on average (1% of the mean value), and by over 0.1 eV in 3 of 32. In tests, mostly of metals' grain boundaries, a new search in a cell of about twice the area changed the easiest direction's value by 0.15 eV on average (8% of the mean value), and by over 0.1 eV in 7 of 12, and the other direction's by 0.13 eV on average (6% of the mean value), and by over 0.1 eV in 3 of 11. One ordered boundary or interface at 0 K isn't a real one, which is more disordered and has many routes. ", "lab_check": "This sort missed its lab check, of activation energies along wires' interfaces. Differences between liners or caps were off by 0.39 eV, or 128% of their measured size. Real liners and caps are often amorphous, and ours are crystals.", "clean_interface": {"method": "r²SCAN+rVV10", "surface_cells_of_wire_and_partner": [3, 16], "angle_between_their_shortest_lattice_vectors_deg": 30.0, "wire_strain_percent": 0, "partner_principal_strains_percent": [1.8, 1.8], "wire_thickness_A": 15.6, "partner_thickness_A": 7.0, "wire_atoms_in_a_full_layer": 12, "wire_atoms_added_at_the_interface": 0, "wires_outer_layers": [{"atoms": 12, "spacing_from_the_partners_first_layer_A": 3.65}], "pairs_across_the_interface": {"Al-C": {"shortest_A": 3.61}, "Sc-C": {"shortest_A": 3.73}}, "work_of_separation_J_m2": 0.34, "work_of_parting_one_layer_within_the_wire_J_m2": 2.62, "found_by": "learned potentials' searches over translations and the number of the wire's formula units, with the lowest forms relaxed in r²SCAN+rVV10. The orientation and termination were chosen, and the interface was kept sharp."}, "in_the_perfect_crystal": [{"defect": "S in place of Al, with one Al vacancy", "searched": {"PET-MAD": {"starts": 34, "forms": 13, "paths": 55}, "r²SCAN+rVV10": {"forms": 3, "paths": 3}}, "forms": [{"form": "A", "S": {"neighbours_A": {"Al": [2.57, 2.58, 2.66], "Sc": [2.75, 2.76, 2.84, 2.85]}, "next_atom_beyond_those_A": 3.37, "Voronoi_volume_A3": 18.7, "from_the_nearest_Al_site_A": 0.58, "Bader_charge_e": -1.63}, "emptiest_Al_site_before_it_was_emptied": {"neighbours_A": {"Sc": [2.89, 2.89, 2.89, 2.89], "Al": [2.89, 2.89, 2.89, 2.89, 2.89, 2.89, 2.89, 2.89]}, "next_atom_beyond_those_A": 4.08, "Voronoi_volume_A3": 17.0}, "nearest_atom_to_that_site_now_A": 2.48, "S_to_that_A": 2.48, "over_the_lowest_form_eV": {"r²SCAN+rVV10": 0.0}}, {"form": "B", "S": {"neighbours_A": {"Al": [2.64, 2.65, 2.65, 2.65], "Sc": [2.77, 2.77, 2.82, 2.82]}, "next_atom_beyond_those_A": 3.34, "Voronoi_volume_A3": 16.8, "from_the_nearest_Al_site_A": 0.51, "Bader_charge_e": -1.7}, "emptiest_Al_site_before_it_was_emptied": {"neighbours_A": {"Sc": [2.89, 2.89, 2.89, 2.89], "Al": [2.89, 2.89, 2.89, 2.89, 2.89, 2.89, 2.89, 2.89]}, "next_atom_beyond_those_A": 4.08, "Voronoi_volume_A3": 17.0}, "nearest_atom_to_that_site_now_A": 2.85, "S_to_that_A": 4.1, "over_the_lowest_form_eV": {"r²SCAN+rVV10": 0.63}}], "main_hops": [{"hop": 1, "between_forms": ["A", "A"], "atoms_that_move_A": [["S", 2.01]], "S_at_the_top": {"neighbours_A": {"Al": [2.42, 2.43], "Sc": [2.55, 2.56]}, "next_atom_beyond_those_A": 3.05, "Voronoi_volume_A3": 20.5, "Bader_charge_e": -1.56}, "top_over_its_two_ends_eV": {"r²SCAN+rVV10": [0.4, 0.4]}, "top_over_the_lowest_form_eV": {"r²SCAN+rVV10": 0.4}}, {"hop": 2, "between_forms": ["A", "B"], "atoms_that_move_A": [["Al", 2.93]], "Al_at_the_top": {"neighbours_A": {"Al": [2.51, 2.51, 2.78, 2.88], "Sc": [2.81, 2.81]}, "next_atom_beyond_those_A": 3.48, "Voronoi_volume_A3": 21.1, "Bader_charge_e": -0.81}, "top_over_its_two_ends_eV": {"r²SCAN+rVV10": [1.41, 0.78]}, "top_over_the_lowest_form_eV": {"r²SCAN+rVV10": 1.41}}], "lowest_route_in_any_direction": {"hops_in_a_repeat": 7, "repeat_A": 4.08, "highest_hop": 2, "migration_barrier_eV": {"r²SCAN+rVV10": 1.41, "rev-vdW-DF2": 1.24, "RPBE+D4": 1.38}}}], "at_the_interface": [{"defect": "S in place of Al, with one Al vacancy", "searched": {"PET-MAD": {"starts": 134, "forms": 177, "paths": 382}, "r²SCAN+rVV10": {"forms": 30, "paths": 13, "further_tops_looked_at": 23}}, "forms": [{"form": "A", "S": {"height_A": -1.45, "neighbours_A": {"Al": [2.28], "Sc": [2.63, 2.74, 2.96]}, "next_atom_beyond_those_A": 3.41, "Voronoi_volume_A3": 25.5, "from_the_nearest_Al_site_A": 1.35, "Bader_charge_e": -1.49}, "emptiest_Al_site_before_it_was_emptied": {"height_A": -1.79, "neighbours_A": {"Al": [2.83, 2.83, 2.94, 2.94, 2.94, 2.94], "Sc": [2.89, 2.89, 3.02]}, "next_atom_beyond_those_A": 3.89, "Voronoi_volume_A3": 21.3}, "nearest_atom_to_that_site_now_A": 2.14, "S_to_that_A": 2.14, "over_the_lowest_form_eV": {"r²SCAN+rVV10": 0.0}}, {"form": "B", "S": {"height_A": -1.9, "neighbours_A": {"Sc": [2.6, 2.77, 2.8], "Al": [2.71, 2.85, 2.9, 2.97]}, "next_atom_beyond_those_A": 3.45, "Voronoi_volume_A3": 22.6, "from_the_nearest_Al_site_A": 0.25, "Bader_charge_e": -1.45}, "emptiest_Al_site_before_it_was_emptied": {"height_A": -1.79, "neighbours_A": {"Al": [2.83, 2.83, 2.94, 2.94, 2.94, 2.94], "Sc": [2.89, 2.89, 3.02]}, "next_atom_beyond_those_A": 3.89, "Voronoi_volume_A3": 21.3}, "nearest_atom_to_that_site_now_A": 2.73, "S_to_that_A": 3.1, "over_the_lowest_form_eV": {"r²SCAN+rVV10": 0.44}}, {"form": "C", "S": {"height_A": -1.58, "neighbours_A": {"Al": [2.43, 2.48], "Sc": [2.72, 2.77, 2.88]}, "next_atom_beyond_those_A": 3.36, "Voronoi_volume_A3": 21.1, "from_the_nearest_Al_site_A": 0.88, "Bader_charge_e": -1.59}, "emptiest_Al_site_before_it_was_emptied": {"height_A": -1.79, "neighbours_A": {"Al": [2.83, 2.83, 2.94, 2.94, 2.94, 2.94], "Sc": [2.89, 2.89, 3.03]}, "next_atom_beyond_those_A": 3.61, "Voronoi_volume_A3": 21.4}, "nearest_atom_to_that_site_now_A": 2.62, "S_to_that_A": 5.08, "over_the_lowest_form_eV": {"r²SCAN+rVV10": 0.69}}, {"form": "D", "S": {"height_A": -1.77, "neighbours_A": {"Sc": [2.63, 2.65, 2.83], "Al": [2.76, 2.97, 3.06, 3.08, 3.11, 3.14]}, "next_atom_beyond_those_A": 3.8, "Voronoi_volume_A3": 20.7, "from_the_nearest_Al_site_A": 0.1, "Bader_charge_e": -1.33}, "emptiest_Al_site_before_it_was_emptied": {"height_A": -1.79, "neighbours_A": {"Al": [2.83, 2.83, 2.94, 2.94, 2.94, 2.94], "Sc": [2.89, 2.89, 3.02]}, "next_atom_beyond_those_A": 3.89, "Voronoi_volume_A3": 21.3}, "nearest_atom_to_that_site_now_A": 2.8, "S_to_that_A": 5.0, "over_the_lowest_form_eV": {"r²SCAN+rVV10": 0.85}}, {"form": "E", "S": {"height_A": -0.61, "neighbours_A": {"Al": [2.24, 2.31], "Sc": [2.38]}, "next_atom_beyond_those_A": 2.77, "Voronoi_volume_A3": 19.8, "from_the_nearest_Al_site_A": 1.94, "Bader_charge_e": -1.56}, "emptiest_Al_site_before_it_was_emptied": {"height_A": -1.79, "neighbours_A": {"Al": [2.83, 2.83, 2.94, 2.94, 2.94, 2.94], "Sc": [2.89, 2.89, 3.02]}, "next_atom_beyond_those_A": 3.89, "Voronoi_volume_A3": 21.3}, "nearest_atom_to_that_site_now_A": 2.67, "S_to_that_A": 4.48, "over_the_lowest_form_eV": {"r²SCAN+rVV10": 1.08}}], "main_hops": [{"hop": 1, "between_forms": ["one that isn't listed", "one that isn't listed"], "atoms_that_move_A": [["Al", 2.72], ["Al", 2.57]], "Al_at_the_top": {"height_A": -1.7, "neighbours_A": {"Al": [2.65, 2.71], "Sc": [2.86]}, "next_atom_beyond_those_A": 3.18, "Voronoi_volume_A3": 26.1}, "top_over_the_lowest_form_eV": {"r²SCAN+rVV10": 1.49}}, {"hop": 2, "between_forms": ["one that isn't listed", "one that isn't listed"], "atoms_that_move_A": [["Al", 2.73], ["Al", 2.6]], "Al_at_the_top": {"height_A": -1.7, "neighbours_A": {"Al": [2.66, 2.71], "Sc": [2.86]}, "next_atom_beyond_those_A": 3.24, "Voronoi_volume_A3": 26.2}, "top_over_the_lowest_form_eV": {"r²SCAN+rVV10": 1.5}}, {"hop": 3, "between_forms": ["C", "D"], "atoms_that_move_A": [["Al", 2.86]], "Al_at_the_top": {"height_A": -1.89, "neighbours_A": {"Al": [2.6, 2.66, 3.08, 3.16], "Sc": [2.94]}, "next_atom_beyond_those_A": 3.59, "Voronoi_volume_A3": 28.3}, "top_over_its_two_ends_eV": {"r²SCAN+rVV10": [0.86, 0.7]}, "top_over_the_lowest_form_eV": {"r²SCAN+rVV10": 1.55}}, {"hop": 4, "between_forms": ["E", "B"], "atoms_that_move_A": [["S", 3.25]], "S_at_the_top": {"height_A": -0.59, "neighbours_A": {"Al": [2.16], "Sc": [2.31]}, "next_atom_beyond_those_A": 2.71, "Voronoi_volume_A3": 24.0, "Bader_charge_e": -1.35}, "top_over_its_two_ends_eV": {"r²SCAN+rVV10": [0.48, 1.12]}, "top_over_the_lowest_form_eV": {"r²SCAN+rVV10": 1.56}}], "lowest_route_along_[10-1]": {"highest_hop": 4, "migration_barrier_eV": {"r²SCAN+rVV10": 1.56, "rev-vdW-DF2": 1.46, "RPBE+D4": 1.56}}, "lowest_route_along_[-12-1]": {"highest_hop": 4, "migration_barrier_eV": {"r²SCAN+rVV10": 1.56, "rev-vdW-DF2": 1.46, "RPBE+D4": 1.56}}}], "result": {"in the perfect crystal": {"migration_barrier_eV": {"r²SCAN+rVV10": 1.41, "rev-vdW-DF2": 1.24, "RPBE+D4": 1.38}}, "along [10-1]": {"migration_barrier_eV": {"r²SCAN+rVV10": 1.56, "rev-vdW-DF2": 1.46, "RPBE+D4": 1.56}}, "along [-12-1]": {"migration_barrier_eV": {"r²SCAN+rVV10": 1.56, "rev-vdW-DF2": 1.46, "RPBE+D4": 1.56}}, "segregation_energy_eV_negative_if_bound": {"r²SCAN+rVV10": -2.19, "rev-vdW-DF2": -1.72, "RPBE+D4": -2.14}, "easiest_top_over_the_lowest_state_in_the_perfect_crystal_eV": {"r²SCAN+rVV10": -0.63, "rev-vdW-DF2": -0.26, "RPBE+D4": -0.58}, "easiest_direction_less_the_perfect_crystal_eV": {"r²SCAN+rVV10": 0.15, "rev-vdW-DF2": 0.22, "RPBE+D4": 0.17}, "agreement": "The methods agree on the sign. In r²SCAN+rVV10, rev-vdW-DF2 and RPBE+D4 the migration barrier is higher along the interface. They span 0.07 eV, or 32% of the largest.", "with_the_segregation_energy_counted": {"about": "That difference plus the segregation energy is the change in the activation energy of the flux that this defect carries, while it's dilute and in equilibrium with the perfect crystal. A strongly bound one soon fills its sites, and then gains less. Another defect may carry more.", "easiest_direction_less_the_perfect_crystal_eV": {"r²SCAN+rVV10": -2.05, "rev-vdW-DF2": -1.5, "RPBE+D4": -1.96}, "agreement": "The methods agree on the sign. In r²SCAN+rVV10, rev-vdW-DF2 and RPBE+D4 that flux has a lower activation energy along the interface. They span 0.55 eV, or 27% of the largest."}, "log10_rates": {"about": "The common logarithm of (kT/h) exp(−E/kT), per second, with that migration barrier as E. The prefactor is assumed, and entropies and correlation are left out, so it may be off by a few powers of ten. It's for a defect that is already there.", "at_100_C": {"easiest direction": {"r²SCAN+rVV10": -8.2, "rev-vdW-DF2": -6.8, "RPBE+D4": -8.2, "spread": 1.4}, "perfect crystal": {"r²SCAN+rVV10": -6.2, "rev-vdW-DF2": -3.9, "RPBE+D4": -5.7, "spread": 2.3}}, "at_400_C": {"easiest direction": {"r²SCAN+rVV10": 1.5, "rev-vdW-DF2": 2.2, "RPBE+D4": 1.5, "spread": 0.7}, "perfect crystal": {"r²SCAN+rVV10": 2.6, "rev-vdW-DF2": 3.9, "RPBE+D4": 2.8, "spread": 1.3}}}}, "structures": {"of": "S in place of Al, with one Al vacancy, at the interface, relaxed in r²SCAN+rVV10", "cell_A": [[8.6554, 4.9972, 0.0], [-8.6554, 4.9972, 0.0], [0.0, 0.0, 22.6063]], "interface_at_z_A": 11.3, "symbols": "Sc Sc Sc C C C C C C C C C C C C C C C C C C C C C C C C C C C C C C C C Al Al Al Al Al Al Al Al Al Sc Sc Sc Sc Sc Sc Sc Sc Sc Sc Sc Sc Sc Sc Sc C C C C C C C C C C C C C C C C C C C C C C C C C C C C C C C C Al Al Al Al Al Al Al Al Al Al Al Al Al Al Al Al Al Al Al Al Al Al Al Al Al Al Al Al Al Al Al Al Al Al Al Al Al Al Al Al Al Al Al S", "lowest_form_A": [[7.92, 4.58, 20.22], [5.04, -0.42, 20.22], [2.15, 4.58, 20.22], [6.48, 3.74, 16.47], [5.76, 2.49, 16.47], [4.32, 4.99, 16.45], [3.6, 3.74, 16.47], [4.32, 2.49, 16.47], [3.6, 1.25, 16.48], [2.15, 6.24, 16.47], [1.43, 4.99, 16.48], [2.15, 3.74, 16.48], [1.43, 2.49, 16.48], [2.15, 1.24, 16.47], [1.43, -0.0, 16.48], [8.65, 2.49, 16.48], [7.92, 1.24, 16.48], [8.64, -0.0, 16.48], [7.92, -1.25, 16.47], [8.65, -2.5, 16.47], [7.92, -3.75, 16.47], [8.65, 4.99, 16.48], [7.92, 3.74, 16.48], [6.48, 1.25, 16.48], [5.76, -0.01, 16.48], [6.48, -1.26, 16.47], [5.76, -2.5, 16.45], [6.48, 6.24, 16.45], [5.76, 4.99, 16.45], [4.32, -0.01, 16.48], [3.6, -1.26, 16.47], [4.32, 7.49, 16.45], [3.6, 6.24, 16.45], [2.15, 8.74, 16.47], [1.43, 7.49, 16.47], [0.74, 2.06, 20.08], [2.15, -0.39, 20.08], [6.46, -2.94, 20.09], [6.51, 2.06, 20.08], [7.93, -0.39, 20.08], [3.57, 2.06, 20.08], [3.62, 7.06, 20.09], [5.04, 4.61, 20.09], [0.69, 7.06, 20.08], [2.15, 7.91, 22.58], [7.93, -2.08, 22.59], [5.04, 2.92, 22.6], [5.04, 6.24, 2.31], [2.15, 1.25, 2.31], [7.92, 1.25, 2.31], [7.92, 4.6, 4.68], [5.03, -0.43, 4.67], [2.14, 4.59, 4.68], [2.16, 7.91, 6.95], [7.92, -2.07, 6.96], [5.04, 2.89, 7.26], [5.03, 6.24, 9.41], [2.52, 1.47, 9.46], [7.72, 1.36, 9.41], [6.48, 3.74, 13.13], [5.04, 3.74, 13.13], [4.32, 4.99, 13.11], [2.88, 4.99, 13.12], [4.32, 2.49, 13.13], [2.88, 2.49, 13.11], [2.16, 6.24, 13.13], [0.72, 6.24, 13.14], [2.16, 3.74, 13.12], [0.72, 3.74, 13.13], [2.16, 1.24, 13.11], [0.71, 1.24, 13.13], [8.65, 2.49, 13.14], [7.21, 2.49, 13.14], [8.65, -0.01, 13.14], [7.21, -0.01, 13.14], [8.65, -2.51, 13.14], [7.21, -2.51, 13.14], [8.65, 4.99, 13.14], [7.21, 4.99, 13.13], [6.48, 1.24, 13.14], [5.04, 1.24, 13.14], [6.48, -1.26, 13.14], [5.04, -1.26, 13.14], [6.49, 6.24, 13.12], [5.04, 6.24, 13.11], [4.32, -0.01, 13.13], [2.88, -0.01, 13.12], [4.32, 7.49, 13.12], [2.88, 7.49, 13.13], [2.16, 8.74, 13.13], [0.72, 8.74, 13.14], [3.58, 0.43, 22.52], [5.04, -2.11, 22.52], [0.73, 0.43, 22.52], [0.69, 5.42, 22.52], [2.15, 2.89, 22.52], [6.5, 0.43, 22.52], [6.46, 5.42, 22.52], [7.92, 2.89, 22.52], [3.62, 5.43, 22.52], [6.47, -1.24, 2.31], [7.92, -3.75, 2.3], [3.59, -1.24, 2.31], [3.6, 3.74, 2.33], [5.03, 1.26, 2.32], [0.72, 3.75, 2.31], [0.69, 8.75, 2.3], [2.15, 6.24, 2.31], [6.47, 3.75, 2.33], [0.73, 2.09, 4.68], [2.15, -0.39, 4.68], [6.48, -2.92, 4.66], [6.46, 2.1, 4.7], [7.91, -0.39, 4.67], [3.61, 2.1, 4.69], [3.6, 7.06, 4.68], [5.03, 4.57, 4.72], [0.7, 7.09, 4.67], [3.59, 0.41, 7.05], [5.03, -2.08, 7.05], [0.71, 0.43, 7.14], [0.68, 5.44, 7.07], [2.15, 2.95, 7.07], [6.46, 0.38, 7.03], [6.47, 5.43, 7.06], [7.94, 2.96, 7.06], [3.54, 5.4, 7.1], [6.48, -1.29, 9.45], [8.09, -3.6, 9.56], [3.62, -1.27, 9.45], [0.67, 3.87, 9.48], [0.84, 8.85, 9.52], [2.06, 6.33, 9.47], [6.86, 4.06, 9.4], [5.27, 2.5, 9.85]], "top_of_the_easiest_route_A": [[7.92, 4.58, 20.22], [5.04, -0.42, 20.22], [2.15, 4.58, 20.22], [6.48, 3.74, 16.47], [5.76, 2.49, 16.47], [4.32, 4.99, 16.45], [3.6, 3.74, 16.47], [4.32, 2.49, 16.47], [3.6, 1.25, 16.48], [2.15, 6.24, 16.47], [1.43, 4.99, 16.48], [2.15, 3.74, 16.48], [1.43, 2.49, 16.48], [2.15, 1.24, 16.47], [1.43, -0.0, 16.48], [8.65, 2.49, 16.48], [7.92, 1.24, 16.48], [8.64, -0.0, 16.48], [7.92, -1.25, 16.47], [8.65, -2.5, 16.47], [7.92, -3.75, 16.47], [8.65, 4.99, 16.48], [7.92, 3.74, 16.48], [6.48, 1.25, 16.48], [5.76, -0.01, 16.48], [6.48, -1.26, 16.47], [5.76, -2.5, 16.45], [6.48, 6.24, 16.45], [5.76, 4.99, 16.45], [4.32, -0.01, 16.48], [3.6, -1.26, 16.47], [4.32, 7.49, 16.45], [3.6, 6.24, 16.45], [2.15, 8.74, 16.47], [1.43, 7.49, 16.47], [0.74, 2.06, 20.08], [2.15, -0.39, 20.08], [6.46, -2.94, 20.09], [6.51, 2.06, 20.08], [7.93, -0.39, 20.08], [3.57, 2.06, 20.08], [3.62, 7.06, 20.09], [5.04, 4.61, 20.09], [0.69, 7.06, 20.08], [2.15, 7.91, 22.55], [7.92, -2.09, 22.54], [5.04, 2.91, 22.55], [5.03, 6.24, 2.25], [2.15, 1.24, 2.26], [7.92, 1.25, 2.27], [7.92, 4.58, 4.59], [5.04, -0.39, 4.6], [2.13, 4.57, 4.6], [2.16, 7.91, 7.07], [7.89, -2.1, 6.87], [5.03, 2.92, 6.89], [4.98, 6.39, 9.17], [2.14, 1.11, 9.31], [8.0, 1.26, 9.34], [6.48, 3.74, 13.26], [5.04, 3.74, 13.33], [4.32, 4.99, 13.39], [2.88, 4.99, 13.36], [4.32, 2.49, 13.26], [2.88, 2.5, 13.24], [2.16, 6.24, 13.29], [0.72, 6.24, 13.23], [2.16, 3.74, 13.29], [0.71, 3.74, 13.23], [2.16, 1.25, 13.18], [0.71, 1.24, 13.19], [8.65, 2.49, 13.2], [7.2, 2.49, 13.21], [8.65, -0.01, 13.22], [7.2, -0.01, 13.2], [8.65, -2.5, 13.2], [7.2, -2.51, 13.21], [8.65, 4.99, 13.2], [7.2, 4.99, 13.24], [6.48, 1.24, 13.21], [5.04, 1.24, 13.21], [6.48, -1.26, 13.2], [5.04, -1.26, 13.21], [6.48, 6.24, 13.26], [5.04, 6.24, 13.33], [4.32, -0.01, 13.19], [2.88, -0.01, 13.18], [4.32, 7.49, 13.26], [2.88, 7.49, 13.24], [2.16, 8.74, 13.19], [0.71, 8.74, 13.19], [3.57, 0.43, 22.49], [5.03, -2.11, 22.5], [0.73, 0.43, 22.5], [0.68, 5.42, 22.49], [2.15, 2.88, 22.49], [6.5, 0.43, 22.5], [6.46, 5.42, 22.49], [7.92, 2.88, 22.5], [3.62, 5.42, 22.49], [6.47, -1.25, 2.26], [7.92, -3.76, 2.24], [3.59, -1.25, 2.26], [3.59, 3.75, 2.26], [5.03, 1.25, 2.25], [0.71, 3.75, 2.25], [0.71, 8.74, 2.27], [2.15, 6.24, 2.26], [6.48, 3.75, 2.25], [0.7, 2.07, 4.59], [2.15, -0.43, 4.63], [6.46, -2.92, 4.58], [6.48, 2.09, 4.6], [7.92, -0.41, 4.61], [3.58, 2.07, 4.61], [3.57, 7.09, 4.6], [5.03, 4.59, 4.58], [0.72, 7.08, 4.64], [3.62, 0.4, 7.0], [5.03, -2.03, 6.9], [0.68, 0.38, 6.98], [0.76, 5.36, 7.03], [2.11, 2.88, 6.94], [6.5, 0.43, 6.99], [6.5, 5.39, 6.96], [7.93, 2.91, 6.98], [3.59, 5.42, 6.89], [6.54, -1.17, 9.37], [7.88, -3.77, 9.37], [5.09, 1.28, 9.38], [3.48, 3.53, 9.23], [0.66, 3.59, 9.39], [0.5, 8.83, 9.38], [6.48, 3.75, 9.33], [3.92, 5.04, 10.71]]}, "run_times": ["r²SCAN+rVV10 stresses of the perfect crystal, for its lattice, in the DFT code (4 atoms): 7 s on 16 vCPUs (AMD EPYC).", "search for forms and paths on the learned potential PET-MAD (135 atoms): 4,103 s on 16 vCPUs (AMD EPYC).", "r²SCAN+rVV10 relaxations of forms, paths and saddles in the DFT code, 16 runs (135 atoms): 10 to 195 s each on one H100.", "force constants on the learned potential PET-MAD, from which DFT's optimiser starts, 12 runs (135 atoms): 53 to 241 s each on 8 vCPUs (AMD EPYC, Intel Xeon).", "search for forms and paths on the learned potential PET-MAD, 14 runs (107 to 135 atoms): 2 to 610 s each on 8 vCPUs (AMD EPYC, Intel Xeon).", "r²SCAN+rVV10 single point, with a search for lower electronic states, in the DFT code, 9 runs (135 atoms): 24 to 34 s each on one H100.", "rev-vdW-DF2 stresses of the perfect crystal, for its lattice, in the DFT code (4 atoms): 7 s on 16 vCPUs (AMD EPYC).", "rev-vdW-DF2 single point, with a search for lower electronic states, in the DFT code, 3 runs (135 atoms): 17 to 20 s each on one H100.", "RPBE+D4 stresses of the perfect crystal, for its lattice, in the DFT code (4 atoms): 8 s on 16 vCPUs (AMD EPYC).", "RPBE+D4 single point, with a search for lower electronic states, in the DFT code, 3 runs (135 atoms): 16 to 18 s each on one H100.", "r²SCAN+rVV10 single point, with a search for lower electronic states, in the DFT code (136 atoms): 237 s on 16 vCPUs (AMD EPYC).", "rev-vdW-DF2 single point, with a search for lower electronic states, in the DFT code (136 atoms): 17 s on one H200.", "RPBE+D4 single point, with a search for lower electronic states, in the DFT code (136 atoms): 14 s on one H200.", "r²SCAN+rVV10 relaxations of forms, paths and saddles in the DFT code, 4 runs (107 atoms): 168 to 456 s each on 8 vCPUs (AMD EPYC 9755).", "r²SCAN+rVV10 single point, with a search for lower electronic states, in the DFT code, 5 runs (107 to 108 atoms): 185 to 462 s each on 8 vCPUs (AMD EPYC, AMD EPYC 9755, Intel Xeon).", "rev-vdW-DF2 single point, with a search for lower electronic states, in the DFT code, 3 runs (107 to 108 atoms): 97 to 154 s each on 8 vCPUs (AMD EPYC, AMD EPYC 9755).", "RPBE+D4 single point, with a search for lower electronic states, in the DFT code, 3 runs (107 to 108 atoms): 90 to 122 s each on 8 vCPUs (AMD EPYC, AMD EPYC 9755)."]}